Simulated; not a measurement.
{"material": "P6₃/mmc WS₂(0001) on I-42d AgGaTe₂(103)", "family": "junctions of semiconductors and insulators", "design": {"substrate": "AgGaTe2", "film": "WS2", "fit": 1}, "method": "One abrupt interface between two stoichiometric slabs in vacuum, at 0 K, with the film strained to the substrate. Indices are on the axes of each space group's standard setting. Each crystal was relaxed beforehand in r²SCAN+rVV10 in VASP. The learned potential PET-MAD ranked its faces and endings, and with D3 chose the arrangement, and but for magnetic metals and some other magnets set the film's thinning and inner displacements and each slab's far face, which DFT holds as they are. r²SCAN+rVV10 in our DFT code (PAW, 480 eV, dipole correction) relaxed up to 6 Å on each side of the interface, and the same atoms of each slab alone, for up to three pairs of endings. The values are those of the pair with the highest work of separation less the cost of its two cuts, which is the potential's less what the bare slabs gain in DFT. Band edges are those of the unstrained bulk crystals in HSE06, plus any spin–orbit shift from r²SCAN in VASP, lined up by the atoms' potentials in each slab's middle, and followed to the interface along any field there.", "check_against_measurements": {"summary": "The valence offsets were compared with published measurements on 103 pairs, whatever face was measured, and the conduction offsets on 40, many of them derived from measured gaps. They were 0.91 and 0.93 eV off (root mean square). Half of the valence offsets were within 0.38 eV, but 19 missed by over 1 eV, and the worst by 3.9 eV. Sorted afterwards, those with a face that is said to be made neutral by a partly filled plane, or with a warning of a field, did no better than predicting no change, and those with a gap of over 6 eV were about 1.2 eV off. The work and the dipole are unchecked. About a fifth of the library was added after this comparison: most of its magnets, ordered alloys and semimetals, every crystal of over 24 atoms, and those with Pr, Nd or a noble gas.", "properties": {"valence offset": {"bar": "missed, with a mean error in a change of 0.92 eV, against a bar of 0.35 and 1.76 for predicting no change", "least_change_taken_as_resolved": "0.95 eV"}, "conduction offset": {"bar": "missed, with a mean error in a change of 0.70 eV, against a bar of 0.35 and 1.42 for predicting no change", "least_change_taken_as_resolved": "0.95 eV"}}}, "known_limit": "Our DFT code often warns that a k-mesh, which is shifted off Γ, lacks the crystal's symmetry. For 107 bulk crystals with that warning, the HSE06 gaps were within 0.1 eV of VASP's. Its effect on the slabs is untested.", "warnings": ["Nothing tests how far the two crystals would react in time, or whether this interface could be grown. Other faces, endings or oxygen contents can give very different values."], "substrate": {"formula": "AgGaTe2", "space_group": "I-42d", "lattice_lengths_A": [6.32, 6.32, 12.068], "face": "(103)", "cells_in_the_ending": 1, "outer_planes_before_relaxing": "Ag, Te at 0.4 Å, Ag at 0.8 Å, Te at 1.2 Å", "on_the_relaxed_bare_face": "each element's outermost atom lies at a depth of 0.0 Å for Te, 0.8 Å for Ag and 2.0 Å for Ga", "hse06_gap_eV": 1.06, "r2scan_rvv10_gap_without_spin_orbit_coupling_eV": 0.77, "spin_orbit_coupling_included": true, "bare_ionisation_energy_eV": 5.29, "bare_electron_affinity_eV": 4.23}, "film": {"formula": "WS2", "space_group": "P6_3/mmc", "lattice_lengths_A": [3.167, 3.167, 12.419], "face": "(0001)", "cells_in_the_ending": 1, "outer_planes_before_relaxing": "S, W at 1.6 Å", "on_the_relaxed_bare_face": "each element's outermost atom lies at a depth of 0.0 Å for S and 1.6 Å for W", "note": "The lattice lengths are the unstrained crystal's, and the bare levels the strained film's.", "hse06_gap_eV": 1.5, "r2scan_rvv10_gap_without_spin_orbit_coupling_eV": 1.11, "spin_orbit_coupling_included": true, "bare_ionisation_energy_eV": 5.51, "bare_electron_affinity_eV": 4.01}, "fit": "8 cells of WS₂(0001) on 1 of AgGaTe₂(103), with [11-20] along [010], in 71.0 Å² and 152 atoms; the film is strained by +2.4% and −0.2% in the plane and +0.0% along its normal", "values": {"valence_offset_eV": -0.49, "conduction_offset_eV": -0.04, "work_of_separation_J_per_m2": 0.23, "shortest_distance_across_A": 2.69, "interface_dipole_eV": -0.26, "alignment": "between types I and II, as the two conduction edges are nearly level"}, "standard_errors": {}, "definitions": {"valence_offset_eV": "The film's valence edge less the substrate's.", "conduction_offset_eV": "The film's conduction edge less the substrate's.", "work_of_separation_J_per_m2": "The energy to part the interface into two relaxed slabs, with the film still strained.", "shortest_distance_across_A": "The shortest distance between an atom of the substrate and one of the film.", "interface_dipole_eV": "How far joining raises the film's levels against the substrate's, from where a common vacuum level puts them."}, "search": ["the learned potential PET-MAD, with D3's dispersion, relaxed 32 placings of 2 pairs of endings, and has a work of separation of 0.28 J/m² for this one", "AgGaTe₂ ends, before relaxing and in one cell of its face, in Ag, Te at 0.4 Å, Ag at 0.8 Å, Te at 1.2 Å", "WS₂ ends, before relaxing and in one cell of its face, in S, W at 1.6 Å"], "other_endings": ["in the same DFT with AgGaTe₂ ending in Te, Ga at 0.5 Å, Te at 0.9 Å, Ga at 1.3 Å, which ranks 0.06 J/m² behind: valence offset +0.20 eV, conduction offset +0.64 eV, dipole +0.10 eV and work of separation 0.18 J/m², with a bare ionisation energy of 5.61 eV for AgGaTe₂ and S–Te nearest across (its joined cell's furthest atom, of Ga, moved 0.84 Å)"], "bonding": "shortest distance across 2.69 Å (S–Ag, the film's atom first); contacts within 1.17 times their covalent radii and 0.7 Å of both atoms' shortest: S–Ag 1.4 per nm² at 2.69 Å", "structure": {"cell_A": [[6.32, 0.0, 0.0], [-3.16, 11.237, 0.0], [0.0, 0.0, 61.44]], "symbols": "Te Ga Te Ga Te Ag Te Ag Te Ga Te Ga Te Ag Te Ag Te Ga Te Ga Te Ag Te Ag Te Ga Te Ga Te Ag Te Ag Te Ga Te Ga Te Ag Te Ag Te Ga Te Ga Te Ag Te Ag Te Ga Te Ga Te Ag Te Ag S W S S W S S W S S W S S W S S W S S W S S W S S W S S W S S W S S W S S W S S W S S W S S W S S W S S W S S W S S W S S W S S W S S W S S W S S W S S W S S W S S W S S W S S W S S W S S W S", "substrate_atoms": 56, "positions_from_the_learned_potential_A": [[4.62, 5.27, 6.78], [-0.51, 3.59, 8.11], [4.86, 1.16, 7.77], [2.79, 10.48, 9.09], [1.49, 8.27, 8.83], [3.33, 6.12, 9.06], [1.51, 3.96, 9.71], [3.23, 1.78, 9.97], [-1.46, 10.76, 10.57], [0.02, 8.57, 10.98], [-1.51, 6.49, 11.4], [0.02, 4.38, 11.84], [4.73, 2.35, 12.28], [0.0, 0.1, 12.69], [1.47, 9.2, 13.11], [3.16, 7.05, 13.54], [1.58, 4.82, 13.9], [3.16, 2.77, 14.39], [1.69, 0.63, 14.81], [-0.0, 9.72, 15.23], [-1.58, 7.67, 15.72], [0.0, 5.43, 16.08], [4.63, 3.29, 16.51], [0.0, 1.15, 16.93], [1.58, 10.15, 17.3], [3.16, 8.1, 17.78], [1.69, 5.96, 18.2], [3.16, 3.81, 18.63], [1.58, 1.77, 19.11], [0.0, 10.77, 19.48], [-1.69, 8.62, 19.9], [0.0, 6.48, 20.32], [4.74, 4.24, 20.69], [0.0, 2.19, 21.17], [4.85, 0.05, 21.6], [3.16, 9.15, 22.02], [1.58, 7.1, 22.51], [3.16, 4.86, 22.87], [1.47, 2.72, 23.29], [3.16, 0.57, 23.72], [-1.58, 9.57, 24.08], [-0.0, 7.53, 24.57], [-1.47, 5.38, 24.99], [0.05, 3.27, 25.44], [4.77, 1.21, 25.84], [3.12, 10.18, 26.29], [1.5, 7.96, 26.7], [3.5, 5.89, 27.39], [1.65, 3.73, 27.46], [3.25, 1.64, 27.94], [-1.51, 10.77, 28.42], [-0.46, 8.4, 28.34], [-1.67, 6.73, 29.76], [-0.52, 4.35, 29.07], [4.41, 2.23, 30.11], [0.15, 0.51, 30.47], [-2.54, 9.5, 54.66], [-0.96, 8.56, 53.1], [-2.54, 9.5, 51.55], [-0.96, 8.57, 48.5], [-2.54, 9.51, 46.94], [-0.96, 8.57, 45.39], [-2.54, 9.51, 42.28], [-0.96, 8.57, 40.73], [-2.54, 9.51, 39.18], [-0.97, 8.58, 36.12], [-2.55, 9.52, 34.56], [-0.96, 8.58, 33.01], [-0.96, 6.69, 54.66], [0.62, 5.75, 53.1], [-0.96, 6.69, 51.55], [0.62, 5.76, 48.5], [-0.96, 6.7, 46.94], [0.62, 5.76, 45.39], [-0.96, 6.7, 42.28], [0.62, 5.76, 40.73], [-0.96, 6.7, 39.18], [0.62, 5.78, 36.14], [-0.96, 6.71, 34.57], [0.62, 5.76, 33.03], [0.62, 9.5, 54.66], [2.2, 8.56, 53.1], [0.62, 9.5, 51.55], [2.2, 8.57, 48.5], [0.62, 9.51, 46.94], [2.2, 8.57, 45.39], [0.62, 9.51, 42.28], [2.2, 8.57, 40.73], [0.62, 9.51, 39.18], [2.2, 8.58, 36.12], [0.62, 9.52, 34.57], [2.19, 8.58, 33.01], [2.2, 6.69, 54.66], [3.78, 5.75, 53.1], [2.2, 6.69, 51.55], [3.78, 5.76, 48.5], [2.2, 6.7, 46.94], [3.78, 5.76, 45.39], [2.2, 6.7, 42.28], [3.78, 5.76, 40.73], [2.2, 6.7, 39.18], [3.78, 5.78, 36.13], [2.19, 6.71, 34.57], [3.77, 5.76, 33.03], [3.78, 3.89, 54.66], [5.36, 2.94, 53.1], [3.78, 3.88, 51.55], [5.36, 2.95, 48.5], [3.78, 3.89, 46.94], [5.36, 2.95, 45.39], [3.78, 3.89, 42.28], [5.36, 2.95, 40.73], [3.78, 3.89, 39.18], [5.35, 2.96, 36.14], [3.77, 3.9, 34.59], [5.37, 2.97, 33.06], [0.62, 3.89, 54.66], [2.2, 2.94, 53.1], [0.62, 3.88, 51.55], [2.2, 2.95, 48.5], [0.62, 3.89, 46.94], [2.2, 2.95, 45.39], [0.62, 3.89, 42.28], [2.2, 2.95, 40.73], [0.62, 3.89, 39.18], [2.2, 2.95, 36.15], [0.63, 3.91, 34.6], [2.19, 2.97, 33.03], [2.2, 1.08, 54.66], [3.78, 0.13, 53.1], [2.2, 1.08, 51.55], [3.78, 0.14, 48.5], [2.2, 1.08, 46.94], [3.78, 0.14, 45.39], [2.2, 1.08, 42.28], [3.78, 0.14, 40.73], [2.2, 1.08, 39.18], [3.77, 0.15, 36.13], [2.2, 1.1, 34.57], [3.78, 0.16, 33.02], [5.36, 1.08, 54.66], [0.62, 0.13, 53.1], [5.36, 1.08, 51.55], [0.62, 0.14, 48.5], [5.36, 1.08, 46.94], [0.62, 0.14, 45.39], [5.36, 1.08, 42.28], [0.62, 0.14, 40.73], [5.36, 1.08, 39.18], [0.62, 0.15, 36.11], [5.35, 1.09, 34.58], [0.61, 0.16, 33.01]], "relaxed_positions_A": [[4.62, 5.27, 6.78], [-0.51, 3.59, 8.11], [4.86, 1.16, 7.77], [2.79, 10.48, 9.09], [1.49, 8.27, 8.83], [3.33, 6.12, 9.06], [1.51, 3.96, 9.71], [3.23, 1.78, 9.97], [-1.46, 10.76, 10.57], [0.02, 8.57, 10.98], [-1.51, 6.49, 11.4], [0.02, 4.38, 11.84], [4.73, 2.35, 12.28], [0.0, 0.1, 12.69], [1.47, 9.2, 13.11], [3.16, 7.05, 13.54], [1.58, 4.82, 13.9], [3.16, 2.77, 14.39], [1.69, 0.63, 14.81], [0.0, 9.72, 15.23], [-1.58, 7.67, 15.72], [0.0, 5.43, 16.08], [4.63, 3.29, 16.51], [0.0, 1.15, 16.93], [1.58, 10.15, 17.3], [3.16, 8.1, 17.78], [1.69, 5.96, 18.2], [3.16, 3.81, 18.63], [1.58, 1.77, 19.11], [0.0, 10.77, 19.48], [-1.69, 8.62, 19.9], [0.0, 6.48, 20.32], [4.74, 4.24, 20.69], [0.0, 2.19, 21.17], [4.85, 0.05, 21.6], [3.16, 9.15, 22.02], [1.58, 7.1, 22.51], [3.16, 4.86, 22.87], [1.47, 2.72, 23.29], [3.16, 0.57, 23.72], [-1.58, 9.57, 24.08], [0.0, 7.53, 24.57], [-1.47, 5.38, 24.99], [0.05, 3.27, 25.44], [4.78, 1.2, 25.84], [3.13, 10.17, 26.29], [1.51, 7.95, 26.7], [3.51, 5.85, 27.37], [1.63, 3.72, 27.49], [3.25, 1.64, 27.91], [-1.48, 10.76, 28.42], [-0.45, 8.39, 28.34], [-1.68, 6.73, 29.73], [-0.57, 4.33, 29.05], [4.35, 2.22, 30.13], [0.12, 0.55, 30.41], [-2.54, 9.55, 54.72], [-0.96, 8.61, 53.17], [-2.54, 9.55, 51.62], [-0.96, 8.61, 48.56], [-2.54, 9.56, 47.01], [-0.96, 8.61, 45.46], [-2.54, 9.56, 42.35], [-0.96, 8.61, 40.8], [-2.54, 9.56, 39.25], [-0.97, 8.58, 36.13], [-2.55, 9.52, 34.57], [-0.96, 8.58, 33.02], [-0.96, 6.74, 54.72], [0.62, 5.8, 53.17], [-0.96, 6.74, 51.62], [0.62, 5.8, 48.56], [-0.96, 6.75, 47.01], [0.62, 5.8, 45.46], [-0.96, 6.75, 42.35], [0.62, 5.8, 40.8], [-0.96, 6.75, 39.25], [0.61, 5.79, 36.14], [-0.96, 6.71, 34.58], [0.62, 5.76, 33.03], [0.62, 9.55, 54.72], [2.2, 8.61, 53.17], [0.62, 9.55, 51.62], [2.2, 8.61, 48.56], [0.62, 9.56, 47.01], [2.2, 8.61, 45.46], [0.62, 9.56, 42.35], [2.2, 8.61, 40.8], [0.62, 9.56, 39.25], [2.2, 8.58, 36.13], [0.61, 9.52, 34.58], [2.19, 8.57, 33.02], [2.2, 6.74, 54.72], [3.78, 5.8, 53.17], [2.2, 6.74, 51.62], [3.78, 5.8, 48.56], [2.2, 6.75, 47.01], [3.78, 5.8, 45.46], [2.2, 6.75, 42.35], [3.78, 5.8, 40.8], [2.2, 6.75, 39.25], [3.77, 5.78, 36.14], [2.19, 6.71, 34.58], [3.77, 5.75, 33.04], [3.78, 3.93, 54.72], [5.36, 2.99, 53.17], [3.78, 3.93, 51.62], [5.36, 3.0, 48.56], [3.78, 3.94, 47.01], [5.36, 2.99, 45.46], [3.78, 3.94, 42.35], [5.36, 3.0, 40.8], [3.78, 3.94, 39.25], [5.35, 2.96, 36.16], [3.77, 3.9, 34.6], [5.37, 2.98, 33.07], [0.62, 3.93, 54.72], [2.2, 2.99, 53.17], [0.62, 3.93, 51.62], [2.2, 3.0, 48.56], [0.62, 3.94, 47.01], [2.2, 2.99, 45.46], [0.62, 3.94, 42.35], [2.2, 3.0, 40.8], [0.62, 3.94, 39.25], [2.2, 2.95, 36.15], [0.62, 3.91, 34.62], [2.19, 2.97, 33.04], [2.2, 1.12, 54.72], [3.78, 0.18, 53.17], [2.2, 1.12, 51.62], [3.78, 0.19, 48.56], [2.2, 1.13, 47.01], [3.78, 0.19, 45.46], [2.2, 1.13, 42.35], [3.78, 0.19, 40.8], [2.2, 1.13, 39.25], [3.77, 0.15, 36.14], [2.2, 1.1, 34.58], [3.77, 0.15, 33.03], [5.36, 1.12, 54.72], [0.62, 0.18, 53.17], [5.36, 1.12, 51.62], [0.62, 0.19, 48.56], [5.36, 1.13, 47.01], [0.62, 0.19, 45.46], [5.36, 1.13, 42.35], [0.62, 0.19, 40.8], [5.36, 1.13, 39.25], [0.62, 0.14, 36.12], [5.35, 1.1, 34.59], [0.61, 0.16, 33.02]], "largest_force_eV_per_A": 0.031}, "run_times": ["structure search with the learned potential PET-MAD and D3 (152 atoms): 211 s on 16 vCPUs (AMD EPYC).", "r²SCAN+rVV10 potentials and edges of a bulk crystal in our DFT code, 2 runs (6 to 8 atoms): 7 to 8 s each on 16 vCPUs (AMD EPYC).", "HSE06 band edges of a bulk crystal in our DFT code, 2 runs (6 to 8 atoms): 10 to 13 s each on 16 vCPUs (AMD EPYC).", "r²SCAN+rVV10 relaxation of a slab in our DFT code, 5 runs (56 to 152 atoms): 82 to 568 s each on 16 vCPUs (Intel Xeon).", "r²SCAN+rVV10 single point of a slab in our DFT code, 5 runs (56 to 152 atoms): 34 to 260 s each on 16 vCPUs (AMD EPYC, Intel Xeon)."]}